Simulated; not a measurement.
{"formula": "Sc10Al3Sb3", "space_group": "P-62m", "property": "magnetic ordering temperature, exchange couplings and magnons", "method": {"name": "r²SCAN linear response, with a classical Monte Carlo", "program": "The DFT code and UppASD 6.0.2"}, "notes": ["The spins are turned slightly, with all the electrons free to relax, and the energy is mapped on E = −Σ J e·e over pairs of unit vectors, so a positive J favours parallel spins.", "The Curie–Weiss temperature is much rougher than an ordering temperature, and can have the wrong sign where couplings compete.", "A coupling's neighbours are the number of such pairs that an atom of its first site has, on average.", "An element's sites are numbered as they come in the structure.", "The values leave out spin–orbit coupling."], "caution": "Some of these results are doubtful; see the notes after them.", "structure": {"cell": {"a": 8.3, "c": 6}, "sites": [["Sc", "3f", 0.2375, 0, 0], ["Sc", "3g", 0.7637, 0, 0.5], ["Sc", "4h", "1/3", "2/3", 0.2406], ["Al", "3f", 0.6053, 0, 0], ["Sb", "3g", 0.3979, 0, 0.5]], "relaxed_in": "r²SCAN", "starting_structure": "a guess, made by putting other elements into another crystal's structure, and relaxing or resizing it with learned potentials"}, "values": {"curie_temperature_K": 19, "mean_field_temperature_K": 28, "curie_weiss_temperature_K": 28, "model_keeps_the_order": true, "magnon_bandwidth_meV": 79, "mean_spins_with_what_they_induce_μB": {"Sc2": 0.31}, "chief_couplings": [{"pair": "Sc2–Sc2", "distance_Å": 3.4, "neighbours": 2, "J_meV": 1.85}, {"pair": "Sc2–Sc2", "distance_Å": 5.62, "neighbours": 4, "J_meV": 0.68}, {"pair": "Sc2–Sc2", "distance_Å": 6.0, "neighbours": 2, "J_meV": 0.48}, {"pair": "Sc2–Sc2", "distance_Å": 6.89, "neighbours": 4, "J_meV": 0.17}, {"pair": "Sc2–Sc2", "distance_Å": 8.22, "neighbours": 8, "J_meV": -0.08}, {"pair": "Sc2–Sc2", "distance_Å": 8.3, "neighbours": 2, "J_meV": -0.5}, {"pair": "Sc2–Sc2", "distance_Å": 8.3, "neighbours": 4, "J_meV": 0.11}]}, "ground_state": {"method": "r²SCAN", "program": "dft", "energy_above_hull_meV_per_atom": 13, "magnetic_order": "ferromagnetic", "kind_of_order_is_decided_in_this_method": false}, "notes_on_the_results": {"notes": ["No d or f shell in it has a moment of over 0.25 μB, so the model takes the atoms with the largest moments for its spins. Such moments needn't act as rigid spins, so its temperatures may be far off.", "In this calculation it is a metal.", "All of one atom's couplings add up to: Sc2 +7.32 meV. The model fades them out between 12 and 24 Å, and each sum is of the faded ones, though the chief couplings are given whole.", "In the model this order is stable against every small turn, so no spiral, canting or other order lies lower.", "Moments this small change their size as they turn, which the model leaves out, so the temperatures may be wrong by a factor of two or more.", "The magnons are from linear spin-wave theory without anisotropy, and the stiffness D of ħω = Dq² is 171 meV Å², the geometric mean of three principal values that run from 130 to 290. That is an exchange stiffness A of 0.18 pJ/m. But the long waves depend too much on distant couplings for that to be given as a value. The higher magnons would be broadened by the electrons' spin flips. The model holds these small moments at a fixed size, so its magnons may be far off.", "The response is on a k-mesh of 324 points, with a smearing of 0.1 eV.", "A metal's distant couplings converge slowly. In our test on 142 metals of up to 16 atoms, by the force theorem, a k-mesh 1.5 times as fine, with the couplings faded out by 36 Å, changed the mean-field temperature by a median 1%. It changed those stiffnesses and magnon speeds that we would give as values by a median 3%, and one in ten by over 14%, and it reversed the order's stability against small turns in 9 of the metals.", "The remaining notes are on the crystal's structure and ground state.", "The magnetic order is undecided, since the lowest states are too close to rank with confidence. DFT often gives a metal weak moments that the real one lacks, so this one's may not be real."]}, "run_times": {"this_property": ["r²SCAN single point (16 atoms, 80 k-points, spin-polarised, light settings): 38 s on 4 vCPUs (AMD EPYC).", "r²SCAN single point with exchange couplings (16 atoms, 324 k-points, spin-polarised): 11 min on 60 vCPUs (Intel Xeon).", "UppASD, classical Heisenberg Monte Carlo temperature scan with the model's ground state and spin waves (3 spins and 696 couplings per cell, supercells of some thousands of spins): 4.0 min on 2 vCPUs (AMD EPYC).", "Together these used 12 vCPU-hours."]}}